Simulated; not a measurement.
{"formula": "MgCu2In2", "space_group": "P-3m1", "property": "plasma frequency and Fermi velocity", "method": {"name": "r²SCAN", "program": "The DFT code and BoltzTraP2 26.3.1", "known_error": "In our tests on 28 metals, its plasma frequencies missed the measured ones by 13% in the median and were mostly too high, most of all in the magnets Fe and FeSn, at 1.7 and 2.6 times the measured."}, "notes": ["BoltzTraP2 interpolated the bands from 238 irreducible k-points. The sums over the Fermi surface are at 300 K, without spin–orbit coupling. The plasma frequency is Drude's, unscreened. All electrons are taken to have one mean free path λ, which isn't calculated. Correlations that make electrons heavier are left out."], "caution": "The crystal's structure or ground state is in some doubt; see the notes after the results.", "structure": {"cell": {"a": 4.49, "c": 5.225}, "sites": [["Mg", "1a", 0, 0, 0], ["Cu", "2d", "1/3", "2/3", 0.142], ["In", "2d", "1/3", "2/3", 0.648]], "relaxed_in": "r²SCAN", "starting_structure": "a guess, made by putting other elements into another crystal's structure, and relaxing or resizing it with learned potentials"}, "values": {"plasma_frequency_eV": 5.81, "rms_fermi_velocity_1e5_m_per_s": 11.6, "resistivity_times_mean_free_path_1e-16_ohm_m2": 17.3, "lowest_plasma_frequency_eV": 5.6, "highest_plasma_frequency_eV": 6.21, "resistivity_times_mean_free_path_along_best_axis_1e-16_ohm_m2": 15.4, "resistivity_times_mean_free_path_along_worst_axis_1e-16_ohm_m2": 18.5}, "ground_state": {"method": "r²SCAN", "program": "dft", "energy_above_hull_meV_per_atom": 0, "magnetic_order": "none"}, "notes_on_the_results": {"notes": ["The plasma frequency is 5.60 eV in the ab plane and 6.21 along c, with a root mean square of 5.81. On their own k-mesh, these sums have 0.17 states per eV and atom at the Fermi level.", "The resistivity times λ is 18.5 × 10⁻¹⁶ Ω m² in the ab plane and 15.4 along c, with a harmonic mean of 17.3.", "The remaining notes are on the crystal's structure and ground state.", "Learned potentials relaxed some other structures of this formula and put them higher, and DFT didn't calculate them, so one may still be lower."]}, "run_times": {"this_property": ["r²SCAN single point with band energies, 3 runs (5 atoms, 486 k-points): from 9 s (bands at 101 k-points) to 13 s (bands at 320 k-points) on 4 vCPUs (AMD EPYC), summing to 31 s.", "BoltzTraP2, band interpolation and Boltzmann transport, 2 runs (5 atoms): 9 s (5 bands, 101 irreducible k-points) and 10 s (4 bands, 238 irreducible k-points) on 4 vCPUs (AMD EPYC).", "Together these used 3.3 vCPU-minutes."]}}